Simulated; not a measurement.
{"formula": "Cs2LiCmCl6", "space_group": "Fm-3m", "property": "effective masses", "method": {"name": "r²SCAN+rVV10 without spin–orbit coupling or phonons, as the bare bands' conductivity masses, averaged over each edge's carriers at 300 K", "program": "The DFT code and BoltzTraP2 26.3.1", "known_error": "We have no test on magnets or on bands as narrow as its electrons', whose masses depend strongly on the functional, and whose real carriers often hop as small polarons."}, "notes": ["The distance to the next band is the least at one k-point, among the states within 0.1 eV of the edge.", "A density-of-states mass is that of one band with both spins which would hold as many carriers.", "The moments are held in their order, which a real crystal may have lost at 300 K. Another order, even of nearly the same energy, can halve or double a heavy mass.", "Values are capped at 50 mₑ. A heavier mass is only rough, and the interpolation's noise can make it far too light.", "In reality an actinide's 5f bands are much changed by spin–orbit coupling and by correlation, which are left out, so the figures for any edge that is made of them are only a rough guide.", "Coordinates of k are in the reciprocal axes of the conventional cell.", "The remaining notes are on the crystal's structure and ground state.", "Nearly all the compounds of Cm from which the hull is built are copies of like elements' compounds, so a missing competing phase is likelier than usual.", "The gap of a halide in r²SCAN+rVV10 is typically 25 to 35% too narrow, by our tests.", "With spin–orbit coupling a gap in r²SCAN+rVV10 is usually too narrow, so it needn't be nearer the real one than the gap without.", "r²SCAN+rVV10 can choose the wrong magnetic order, or give one to a crystal that really has none."], "caution": "Some of these results are doubtful; see the notes after them.", "values": {"electron_mass_mₑ": "over 50", "electron_density_of_states_mass_mₑ": 21, "effective_density_of_conduction_states_at_300_K_per_cm3": 2.5e+21, "conduction_bottom_at": "Γ", "distance_to_the_next_conduction_band_of_its_spin_eV": 0.14, "distance_to_the_conduction_bottom_of_the_other_spin_eV": 1.01, "hole_mass_mₑ": 2.7, "hole_density_of_states_mass_mₑ": 8.4, "effective_density_of_valence_states_at_300_K_per_cm3": 6.1e+20, "valence_top_at": "near k = (0.25, 0.25, 0)", "distance_to_the_next_valence_band_of_its_spin_eV": 0.0, "distance_to_the_valence_top_of_the_other_spin_eV": 0.45}, "structure": {"cell": {"a": 10.49}, "sites": [["Cs", "8c", 0.25, 0.25, 0.25], ["Li", "4a", 0, 0, 0], ["Cm", "4b", 0.5, 0.5, 0.5], ["Cl", "24e", 0.244, 0, 0]], "relaxed_in": "r²SCAN+rVV10", "starting_structure": "a guess, made by putting other elements into another crystal's structure, with its cell estimated from like compounds, by learned potentials and a fit to DFT's volumes"}, "ground_state": {"method": "r²SCAN+rVV10", "program": "dft", "energy_above_hull_meV_per_atom": 0, "magnetic_order": "ferromagnetic", "kind_of_order_is_decided_in_this_method": false}, "notes_on_the_results": {"notes": ["Electrons, whose edge lies at Γ: 1500 mₑ in all directions. Their density-of-states mass, that of one band with both spins which would hold as many carriers as all their valleys do, is 21.3 mₑ. At the edge's own wavevector, the next band of its spin lies 0.18 eV higher. Among the states within 0.1 eV of the edge, that vertical distance falls to about 0.14 eV. The other spin's edge lies about 1.01 eV higher.", "HSE06 puts the valence top at Γ, so the holes' masses may differ from these.", "HSE06 puts the conduction bottom in the other spin, so the electrons' masses may differ from these.", "The remaining notes are on the crystal's structure and ground state.", "The magnetic order is undecided, since the lowest states are too close to rank with confidence. The spins lie 7.4 Å or more apart and hardly couple, so they would be paramagnetic at all but the lowest temperatures."]}, "run_times": {"this_property": ["r²SCAN+rVV10 single point with band energies, 6 runs (10 atoms, 128 k-points, spin-polarised): from 15 s (bands at 16 k-points) to 42 s (bands at 320 k-points) on 16 vCPUs, summing to 2.9 min.", "r²SCAN+rVV10 single point with band energies (10 atoms, 128 k-points, bands at 1 k-point, spin-polarised): 39 s on 4 vCPUs (AMD EPYC).", "BoltzTraP2, band interpolation and Boltzmann transport (10 atoms, 16 bands, 260 irreducible k-points): 12 s on 4 vCPUs (AMD EPYC).", "Together these used 50 vCPU-minutes."]}}